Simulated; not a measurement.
{"series": "Ru clusters on Si(110), with one H on each top Si atom", "what_changes": "the number of atoms", "about": "These values are gathered from the members' own records, and the series may have further members that aren't given here. A pair of members is compared in the methods that have both. The methods disagree on it if two put it in opposite orders, each by more than any stated margin, and it's otherwise too close to tell if one is within that margin. Signs are counted likewise. A percentage is null where the mean size is within the margin. Agreement between methods doesn't show that they're right.", "quantities": [{"quantity": "energy per atom over the bulk metal, in eV", "methods_and_checks": ["Slab DFT in our DFT code, on the lowest flat and heaped clusters that a search with learned potentials and DFT found. Each semilocal method relaxed those, and any hybrid's or VASP's values are single points. A positive binding is a gain. One that breaks or much stretches a bond of the slab counts as reacted, and is used only where no other was found, or where most clusters react. A cluster is heaped if an atom sits on top of others, or stands over 1.2 Å above one and clearly further from the slab, so an upright one counts. Any other is called flat, and can be tilted, puckered or even three-dimensional. Either may be a saddle. This method missed our own marks against measurements. In r²SCAN+rVV10, dimers' binding on metals had a median error of 47% (0.09 eV; always guessing the measured median gives 34%), too strong in 6 of 14, with the right sign in 10 of 11 changes over 0.1 eV. Lone atoms' binding, nearly all on metals, had a median error of 26% (0.53 eV; always guessing the measured median gives 15%), too strong in 21 of 26, with the right sign in 48 of 62 changes over 0.1 eV. Whether the flat cluster of six is the lower gave the observed wetting in 50 of 59 pairs, and wrongly said 'wets' in 9 and 'does not wet' in 0, while guessing that metals alone are wetted gets 50. No nitride, silica or passivated face was among these. The search can miss a form's lowest cluster, and the slab, its mesh or a sheet's cell can be too small. A search of twice the effort from another seed, on 25 random pairs whose surface mostly stays intact, ended over 0.1 eV lower for 8 of 129 structures and as much higher for 1 (by at most 1.2 eV, or 11% of that one's binding against free atoms). It found 6 forms that the first hadn't, and missed 3. With a denser mesh (and a metal one layer thicker) or a wider sheet, the binding per atom of 12 clusters of four against free atoms moved by at most 0.09 eV (2%). Heaped less flat moved by at most 0.11 eV (10% of its mean size), but for one case whose new search missed the lowest heap, by 2.0 eV."], "members": [{"member": "2 atoms", "note": "The surface reacts, and a lower structure may well have been missed.", "r²SCAN+rVV10": 1.63, "PBEsol": 1.18, "rev-vdW-DF2": 1.7}, {"member": "3 atoms", "note": "The surface reacts, and a lower structure may well have been missed.", "r²SCAN+rVV10": 1.36, "PBEsol": 0.98, "rev-vdW-DF2": 1.46}], "agreement": {"margin": 0.04, "all methods": {"on_each_member's_sign": {"agree": 2, "disagree": 0}, "on_each_pair's_order": {"agree": 1, "disagree": 0}}, "PBEsol against r²SCAN+rVV10": {"on_each_member's_sign": {"agree": 2, "disagree": 0}, "on_each_pair's_order": {"agree": 1, "disagree": 0}, "mean_difference": -0.415, "mean_absolute_difference_as_percent_of_the_mean_size": 27.8, "mean_absolute_difference_in_changes_between_members_as_percent_of_their_mean_size": 25.9}, "rev-vdW-DF2 against r²SCAN+rVV10": {"on_each_member's_sign": {"agree": 2, "disagree": 0}, "on_each_pair's_order": {"agree": 1, "disagree": 0}, "mean_difference": 0.085, "mean_absolute_difference_as_percent_of_the_mean_size": 5.7, "mean_absolute_difference_in_changes_between_members_as_percent_of_their_mean_size": 11.1}}}]}